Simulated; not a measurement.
{"formula": "BeSb2", "space_group": "C2/c", "property": "effective masses", "method": {"name": "r²SCAN+rVV10 without spin–orbit coupling or phonons, as the bare bands' conductivity masses, averaged over each edge's carriers at 300 K", "program": "The DFT code and BoltzTraP2 26.3.1", "known_error": "In our tests against HSE06 with spin–orbit coupling, r²SCAN's mean masses were 8% off for the electrons of 12 semiconductors and 13% off for the holes of nine, which were mostly too light."}, "notes": ["A carrier's mass is the harmonic mean over directions.", "The distance to the next band is the least at one k-point, among the states within 0.1 eV of the edge.", "Spin–orbit coupling on its heavy atoms can change the masses markedly.", "Coordinates of k are in the reciprocal axes of the conventional cell.", "The remaining notes are on the crystal's structure and ground state.", "The ground state's two gaps alone don't show whether spin–orbit coupling has inverted the bands.", "With spin–orbit coupling a gap in r²SCAN+rVV10 is usually too narrow, unless the bands are inverted, so it needn't be nearer the real one than the gap without."], "caution": "The crystal's structure or ground state is in some doubt; see the notes after the results.", "structure": {"cell": {"a": 11.875, "b": 11.871, "c": 9.287, "beta": 108.6}, "sites": [["Be", "8f", 0.082, 0.1866, 0.0787], ["Be", "8f", 0.1683, 0.4377, 0.4183], ["Sb", "4e", 0, 0.0816, 0.25], ["Sb", "4e", 0, 0.5428, 0.25], ["Sb", "8f", 0.0786, 0.3123, 0.5604], ["Sb", "8f", 0.1726, 0.0617, 0.9423], ["Sb", "8f", 0.2299, 0.3127, 0.2469]], "relaxed_in": "r²SCAN+rVV10", "starting_structure": "a guess, made by putting other elements into another crystal's structure, and relaxing or resizing it with learned potentials"}, "values": {"electron_mass_mₑ": 0.36, "electron_masses_by_direction_mₑ": {"at 10° from [101]": 0.27, "at 5° from [10−1]": 0.42, "along b": 0.45}, "electron_density_of_states_mass_mₑ": 1.1, "effective_density_of_conduction_states_at_300_K_per_cm3": 2.7e+19, "conduction_bottom_at": "near k = (0, 0.38, 0)", "distance_to_the_next_conduction_band_eV": 0.06, "hole_mass_mₑ": 0.23, "hole_masses_by_direction_mₑ": {"at 5° from the normal to the bc plane": 0.2, "along b": 0.21, "at 5° from c": 0.28}, "hole_density_of_states_mass_mₑ": 0.53, "effective_density_of_valence_states_at_300_K_per_cm3": 9.6e+18, "valence_top_at": "Γ", "distance_to_the_next_valence_band_eV": 0.0}, "ground_state": {"method": "r²SCAN+rVV10", "program": "dft", "energy_above_hull_meV_per_atom": 7, "magnetic_order": "none"}, "notes_on_the_results": {"notes": ["Two bands meet at the valence top.", "The remaining notes are on the crystal's structure and ground state.", "In r²SCAN+rVV10, a gap as narrow as this crystal's is often half the real one, or less."]}, "run_times": {"this_property": ["r²SCAN+rVV10 single point with band energies, 6 runs (24 atoms, 45 k-points): from 17 s (bands at 33 k-points) to 1.9 min (bands at 320 k-points) on 16 vCPUs (AMD EPYC), summing to 6.6 min.", "BoltzTraP2, band interpolation and Boltzmann transport (24 atoms, 6 bands, 740 irreducible k-points): 23 s on 4 vCPUs (AMD EPYC).", "Together these used 1.8 vCPU-hours."]}}